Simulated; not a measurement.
{"formula": "SrMgGe2O6", "space_group": "C2/c", "property": "orbital make-up of the electronic states", "method": {"name": "r²SCAN, with Löwdin's projections of the states", "program": "our DFT code", "known_error": "In our tests on 61 crystals, our DFT code and VASP agreed within 0.05 eV on a centre and 1 point on a share nine times in ten, but another choice of orbitals often changes a share by 10 to 60% of itself, and typically moves a centre by 0.1 eV, or by 0.3 for an early metal's d and 0.7 for a metal's p."}, "notes": ["Our DFT code projects the states on free atoms' orbitals, made orthogonal by Löwdin's method, and our own script averages over energy, so counts and shares are approximate.", "A shell's centre is the mean energy of the middle 80% of its filled states, over all its element's atoms, and its marks are the means around their 10% and 90% points. Its count includes its share of the bonds, so a formally empty shell has one too.", "What a shell has below the lowest energy that is counted, as in the 2s bands of N, O and F, is left out, so its count can be short.", "Energies are from the valence-band top, and states are counted down to −12 eV, or −17 for Ge 4s. A shell may have gaps between its marks, so its centre is a mean and needn't be a level. Weight in a distant band can pull a mark far out, and the centre too.", "The shares of the highest filled and the lowest empty state are means over any states that are degenerate with them. Those within 0.3 eV can differ, since a flatter band nearby can outweigh that state.", "The empty d shell of Sr is projected on for the shares, and not for the counts.", "The d shell of Sr is wide enough to take in part of the neighbours' states, so its weight in the filled states can be too high.", "The remaining notes are on the crystal's structure and ground state.", "The gap in r²SCAN is typically 20 to 30% too narrow, by our tests."], "caution": "Some of these results are doubtful; see the notes after them.", "values": {"filled_shells": {"Ge 4s": {"electrons_per_atom": 0.5, "centre_eV": -6.97, "lower_mark_eV": -9.2, "upper_mark_eV": -4.7}, "Ge 4p": {"electrons_per_atom": 1.0, "centre_eV": -3.8, "lower_mark_eV": -5.6, "upper_mark_eV": -1.7}, "O 2p": {"electrons_per_atom": 5.2, "centre_eV": -2.05, "lower_mark_eV": -5.1, "upper_mark_eV": -0.4}}, "shares_within_0.3_eV_of_the_valence_band_top_percent": {"O 2p": 96, "Sr 4d": 1, "Ge 4p": 1, "the rest": 2}, "shares_within_0.3_eV_of_the_conduction_band_bottom_percent": {"Ge 4s": 24, "O 2p": 15, "Ge 4p": 1, "the rest": 59}, "shares_of_the_highest_filled_state_percent": {"O 2p": 97, "Ge 4p": 1, "the rest": 2}, "shares_of_the_lowest_empty_state_percent": {"Ge 4s": 23, "O 2p": 12, "the rest": 64}}, "structure": {"cell": {"a": 10.225, "b": 9.265, "c": 5.49, "beta": 105.64}, "sites": [["Sr", "4e", 0, 0.1931, 0.25], ["Mg", "4e", 0, 0.5889, 0.25], ["Ge", "8f", 0.2191, 0.0969, 0.7906], ["O", "8f", 0.1065, 0.4176, 0.1294], ["O", "8f", 0.1426, 0.2599, 0.694], ["O", "8f", 0.1451, 0.0194, 0.0213]], "relaxed_in": "r²SCAN", "starting_structure": "a guess, made by putting other elements into another crystal's structure, and relaxing or resizing it with learned potentials"}, "ground_state": {"method": "r²SCAN", "program": "our DFT code", "energy_above_hull_meV_per_atom": 0, "magnetic_order": "none"}, "notes_on_the_results": {"notes": ["The rest of the states lies in shells that aren't named, such as most elements' outer s, or in no orbital, as between the atoms. At the conduction-band bottom it is so large that the named shells are a poor description. Most metals' empty p shells aren't projected on, so their neighbours' counts and shares take in part of that weight."]}, "run_times": {"this_property": ["Our DFT code, r²SCAN single point with density of states, 2 runs (20 atoms, 80 k-points, 891-point k-mesh for the density of states): 45 to 46 s each on 16 vCPUs (AMD EPYC).", "Of these, the runs added for the analysis of the shells (methods run: r²SCAN) used 12 vCPU-minutes.", "Of these, the runs added for the analysis of the band edges (methods run: r²SCAN) used 12 vCPU-minutes.", "A calculation may also rest on runs that weren't added for it."]}}